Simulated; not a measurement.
{"material": "Pnma SrCaSi(100) on I4₁/amd TbPO₄(110)", "family": "junctions of semiconductors and insulators", "design": {"substrate": "TbPO4", "film": "SrCaSi", "fit": 1}, "method": "One abrupt interface between two stoichiometric slabs in vacuum, at 0 K, with the film strained to the substrate. Indices are on the axes of each space group's standard setting. Each crystal was relaxed beforehand in r²SCAN+rVV10 in VASP. The learned potential PET-MAD ranked its faces and endings, and with D3 chose the arrangement, and but for magnetic metals and some other magnets set the film's thinning and inner displacements and each slab's far face, which DFT holds as they are. r²SCAN+rVV10 in our DFT code (PAW, 480 eV, dipole correction) relaxed up to 6 Å on each side of the interface, and the same atoms of each slab alone, for up to three pairs of endings. The values are those of the pair with the highest work of separation less the cost of its two cuts, which is the potential's less what the bare slabs gain in DFT. Band edges are those of the unstrained bulk crystals in HSE06, plus any spin–orbit shift from r²SCAN in VASP, lined up by the atoms' potentials in each slab's middle, and followed to the interface along any field there.", "check_against_measurements": {"summary": "The valence offsets were compared with published measurements on 103 pairs, whatever face was measured, and the conduction offsets on 40, many of them derived from measured gaps. They were 0.91 and 0.93 eV off (root mean square). Half of the valence offsets were within 0.38 eV, but 19 missed by over 1 eV, and the worst by 3.9 eV. Sorted afterwards, those with a face that is said to be made neutral by a partly filled plane, or with a warning of a field, did no better than predicting no change, and those with a gap of over 6 eV were about 1.2 eV off. The work and the dipole are unchecked. About a fifth of the library was added after this comparison: most of its magnets, ordered alloys and semimetals, every crystal of over 24 atoms, and those with Pr, Nd or a noble gas.", "properties": {"valence offset": {"bar": "missed, with a mean error in a change of 0.92 eV, against a bar of 0.35 and 1.76 for predicting no change", "least_change_taken_as_resolved": "0.95 eV"}, "conduction offset": {"bar": "missed, with a mean error in a change of 0.70 eV, against a bar of 0.35 and 1.42 for predicting no change", "least_change_taken_as_resolved": "0.95 eV"}}}, "known_limit": "Where our DFT code holds a lanthanide's 4f shell in the core, it uses pslibrary's PAW files with an added f projector. That projector was set by agreement with VASP, so a repeat in VASP isn't wholly independent.", "warnings": ["The 4f electrons of Tb are held in the core, as for a trivalent atom, by pslibrary's PAW files with an added f projector that was set by agreement with VASP.", "Nothing tests how far the two crystals would react in time, or whether this interface could be grown. Other faces, endings or oxygen contents can give very different values."], "caution": "Some of these results are doubtful; see the notes after them.", "substrate": {"formula": "TbPO4", "space_group": "I4_1/amd", "lattice_lengths_A": [6.882, 6.882, 6.04], "face": "(110)", "cells_in_the_ending": 1, "outer_planes_before_relaxing": "O₂, TbP at 0.9 Å, O₂ at 1.7 Å, O₂ at 2.4 Å", "on_the_relaxed_bare_face": "each element's outermost atom lies at a depth of 0.0 Å for O, 0.8 Å for P and 1.0 Å for Tb", "hse06_gap_eV": 7.91, "r2scan_rvv10_gap_without_spin_orbit_coupling_eV": 6.7, "spin_orbit_coupling_included": true, "bare_ionisation_energy_eV": 8.93, "bare_electron_affinity_eV": 1.02}, "film": {"formula": "SrCaSi", "space_group": "Pnma", "lattice_lengths_A": [8.066, 4.911, 9.105], "face": "(100)", "cells_in_the_ending": 1, "outer_planes_before_relaxing": "Sr, Ca at 1.0 Å, Si₂ at 1.8 Å, Ca at 2.7 Å", "on_the_relaxed_bare_face": "each element's outermost atom lies at a depth of 0.0 Å for Sr, 0.6 Å for Ca and 1.3 Å for Si", "note": "The lattice lengths are the unstrained crystal's, and the bare levels the strained film's.", "hse06_gap_eV": 0.84, "r2scan_rvv10_gap_without_spin_orbit_coupling_eV": 0.67, "spin_orbit_coupling_included": true, "bare_ionisation_energy_eV": 2.38, "bare_electron_affinity_eV": 1.54}, "fit": "2 cells of SrCaSi(100) on 3 of TbPO₄(110), with [010] along [1-10], in 88.2 Å² and 216 atoms; the film is strained by −0.5% and −0.9% in the plane and +0.5% along its normal", "values": {"valence_offset_eV": 5.71, "conduction_offset_eV": -1.36, "work_of_separation_J_per_m2": 0.77, "shortest_distance_across_A": 2.36, "interface_dipole_eV": -0.85, "alignment": "straddling (type I), with the lower conduction edge in SrCaSi and the higher valence edge in SrCaSi"}, "standard_errors": {}, "definitions": {"valence_offset_eV": "The film's valence edge less the substrate's.", "conduction_offset_eV": "The film's conduction edge less the substrate's.", "work_of_separation_J_per_m2": "The energy to part the interface into two relaxed slabs, with the film still strained.", "shortest_distance_across_A": "The shortest distance between an atom of the substrate and one of the film.", "interface_dipole_eV": "How far joining raises the film's levels against the substrate's, from where a common vacuum level puts them."}, "search": ["the learned potential PET-MAD, with D3's dispersion, relaxed 32 placings, and has a work of separation of 0.94 J/m² for this one", "TbPO₄ ends, before relaxing and in one cell of its face, in O₂, TbP at 0.9 Å, O₂ at 1.7 Å, O₂ at 2.4 Å", "SrCaSi ends, before relaxing and in one cell of its face, in Sr, Ca at 1.0 Å, Si₂ at 1.8 Å, Ca at 2.7 Å", "the potential has no spin, and was given Y in place of Tb"], "other_endings": [], "bonding": "shortest distance across 2.36 Å (Ca–O, the film's atom first); contacts within 1.17 times their covalent radii and 0.7 Å of both atoms' shortest: Ca–O 3.4 per nm² at 2.36–2.45 Å, Sr–O 3.4 per nm² at 2.46–2.54 Å, Ca–P 1.1 per nm² at 2.93 Å, Si–Tb 1.1 per nm² at 3.16 Å", "structure": {"cell_A": [[-8.27, 5.132, 0.0], [-0.642, -10.264, 0.0], [0.0, 0.0, 57.6]], "symbols": "O O Tb P O O O O Tb P O O O O Tb P O O O O Tb P O O O O Tb P O O O O Tb P O O O O Tb P O O O O Tb P O O O O Tb P O O O O Tb P O O O O Tb P O O O O Tb P O O O O Tb P O O O O Tb P O O O O Tb P O O O O Tb P O O O O Tb P O O O O Tb P O O O O Tb P O O O O Tb P O O O O Tb P O O O O Tb P O O O O Tb P O O O O Tb P O O Sr Ca Si Si Ca Sr Sr Ca Si Si Ca Sr Sr Ca Si Si Ca Sr Sr Ca Si Si Ca Sr Sr Ca Si Si Ca Sr Sr Ca Si Si Ca Sr Sr Ca Si Si Ca Sr Sr Ca Si Si Ca Sr Sr Ca Si Si Ca Sr Sr Ca Si Si Ca Sr Sr Ca Si Si Ca Sr Sr Ca Si Si Ca Sr", "substrate_atoms": 144, "positions_from_the_learned_potential_A": [[-6.94, 1.26, 6.81], [-4.5, -1.27, 6.8], [-0.32, -5.13, 7.81], [-4.46, -2.57, 7.6], [-8.28, 2.29, 8.5], [-3.19, -2.29, 8.51], [-1.94, -4.78, 9.31], [-1.25, -0.35, 9.31], [-1.59, -2.57, 10.12], [-3.19, -5.13, 10.15], [-3.39, -3.87, 11.0], [-8.06, 3.87, 11.0], [-2.65, -1.26, 11.71], [-0.53, -3.87, 11.71], [-4.46, -2.57, 12.57], [-0.32, -5.13, 12.57], [-4.09, -0.36, 13.42], [-7.36, 0.36, 13.42], [-0.36, -2.2, 14.15], [-2.82, -2.93, 14.15], [-3.18, -5.13, 15.0], [-1.59, -2.57, 15.0], [-1.81, -1.3, 15.85], [-1.37, -3.83, 15.85], [-6.78, 1.3, 16.58], [-4.68, -1.3, 16.58], [-0.32, -5.13, 17.43], [-4.46, -2.57, 17.43], [-8.23, 2.2, 18.28], [-3.23, -2.2, 18.28], [-1.96, -4.77, 19.01], [-1.23, -0.36, 19.01], [-1.59, -2.57, 19.86], [-3.18, -5.13, 19.86], [-3.39, -3.87, 20.74], [-8.06, 3.87, 20.74], [-2.62, -1.25, 21.5], [-0.59, -3.87, 21.51], [-4.42, -2.59, 22.26], [-0.38, -5.13, 22.35], [-4.04, -0.41, 23.23], [-7.41, 0.38, 23.2], [-0.3, -2.21, 23.87], [-2.81, -2.93, 23.94], [-3.24, -5.14, 24.84], [-1.53, -2.58, 24.74], [-1.67, -1.31, 25.62], [-1.35, -3.81, 25.65], [-1.86, -9.01, 6.81], [-7.04, 3.86, 6.8], [-2.87, -0.0, 7.81], [-7.0, 2.56, 7.6], [-3.19, -7.98, 8.5], [-5.73, 2.85, 8.51], [-4.49, 0.35, 9.31], [-4.43, -5.48, 9.31], [-4.78, -7.7, 10.12], [-5.73, 0.0, 10.15], [-5.93, 1.27, 11.0], [-2.98, -6.4, 11.0], [-5.84, -6.4, 11.71], [-3.07, 1.26, 11.71], [-7.0, 2.57, 12.57], [-2.86, 0.0, 12.57], [-7.28, -5.49, 13.42], [-1.64, 0.36, 13.42], [-3.55, -7.34, 14.15], [-5.36, 2.2, 14.15], [-5.73, 0.0, 15.0], [-4.13, 2.57, 15.0], [-5.0, -6.44, 15.85], [-3.91, 1.3, 15.85], [-1.69, -8.96, 16.58], [-7.22, 3.83, 16.58], [-2.86, 0.0, 17.43], [-7.0, 2.57, 17.43], [-3.14, -8.06, 18.28], [-5.77, 2.93, 18.28], [-4.5, 0.36, 19.01], [-4.41, -5.49, 19.01], [-4.13, 2.57, 19.86], [-5.73, 0.0, 19.86], [-5.94, 1.26, 20.74], [-2.98, -6.38, 20.76], [-5.8, -6.39, 21.46], [-3.11, 1.28, 21.54], [-7.0, 2.56, 22.2], [-2.85, 0.0, 22.34], [-7.25, -5.51, 23.15], [-1.62, 0.39, 23.21], [-3.53, -7.36, 24.12], [-5.37, 2.13, 23.75], [-5.74, -0.0, 24.56], [-4.28, 2.6, 24.77], [-5.3, -6.36, 25.45], [-4.2, 1.37, 25.71], [-4.4, -3.87, 6.81], [-1.96, -6.4, 6.8], [-6.05, -5.13, 7.81], [-1.91, -7.7, 7.6], [-5.73, -2.85, 8.5], [-0.64, -7.42, 8.51], [-7.67, -4.78, 9.31], [-6.97, -0.35, 9.31], [-7.32, -2.57, 10.12], [-0.64, -10.26, 10.15], [-0.85, -9.0, 11.0], [-5.52, -1.27, 11.0], [-8.38, -1.26, 11.71], [-6.26, -3.87, 11.71], [-1.91, -7.7, 12.57], [-6.05, -5.13, 12.57], [-1.55, -5.49, 13.42], [-4.82, -4.77, 13.42], [-6.09, -2.2, 14.15], [-8.55, -2.93, 14.15], [-0.0, 0.0, 15.0], [-7.32, -2.57, 15.0], [-7.54, -1.3, 15.85], [-7.1, -3.83, 15.85], [-4.24, -3.83, 16.58], [-2.13, -6.44, 16.58], [-6.05, -5.13, 17.43], [-1.91, -7.7, 17.43], [-5.68, -2.93, 18.28], [-0.69, -7.34, 18.28], [-7.68, -4.77, 19.01], [-6.95, -0.36, 19.01], [-7.32, -2.57, 19.86], [0.0, 0.0, 19.86], [-0.86, -9.01, 20.76], [-5.52, -1.25, 20.76], [-8.41, -1.26, 21.52], [-6.24, -3.86, 21.48], [-1.94, -7.67, 22.3], [-6.0, -5.13, 22.3], [-1.59, -5.5, 23.23], [-4.78, -4.77, 23.18], [-6.06, -2.2, 23.9], [-8.58, -2.87, 23.98], [-8.85, -5.13, 24.57], [-7.28, -2.56, 24.79], [-7.39, -1.28, 25.66], [-7.08, -3.89, 25.53], [-1.69, -2.35, 50.8], [-3.66, -5.53, 50.17], [-0.58, -5.19, 49.55], [-4.43, 2.46, 48.96], [-7.3, 2.45, 48.38], [-1.97, -7.43, 47.43], [-2.33, -3.38, 47.05], [-4.59, 2.21, 45.97], [-7.51, 2.11, 45.33], [-3.7, -5.59, 45.04], [-0.77, -5.48, 44.36], [-2.66, -8.52, 43.34], [-1.66, -2.3, 42.99], [-3.55, -5.34, 41.96], [-0.62, -5.23, 41.28], [-4.44, 2.47, 40.99], [-7.36, 2.36, 40.31], [-1.98, -7.43, 39.28], [-2.34, -3.39, 38.93], [-4.59, 2.22, 37.91], [-7.51, 2.11, 37.23], [-3.7, -5.59, 36.93], [-0.77, -5.48, 36.25], [-2.66, -8.52, 35.23], [-1.66, -2.3, 34.88], [-3.55, -5.34, 33.85], [-0.62, -5.23, 33.17], [-4.44, 2.47, 32.88], [-7.36, 2.3, 32.16], [-1.95, -7.38, 31.03], [-2.39, -3.47, 30.85], [-4.72, 2.11, 29.74], [-7.56, 2.11, 29.08], [-3.26, -5.5, 28.25], [-8.54, -0.46, 27.6], [-2.83, -8.6, 27.33], [-5.82, 0.22, 50.8], [-7.8, -2.96, 50.17], [-4.71, -2.62, 49.55], [-0.3, -0.11, 48.96], [-3.16, -0.11, 48.38], [-6.11, -4.87, 47.43], [-6.46, -0.82, 47.05], [-0.45, -0.36, 45.97], [-3.38, -0.46, 45.33], [-7.83, -3.03, 45.04], [-4.91, -2.92, 44.36], [-6.79, -5.95, 43.34], [-5.8, 0.27, 42.99], [-7.68, -2.77, 41.96], [-4.76, -2.66, 41.28], [-0.3, -0.1, 40.99], [-3.23, -0.21, 40.31], [-6.12, -4.87, 39.28], [-6.47, -0.82, 38.93], [-0.45, -0.35, 37.91], [-3.38, -0.46, 37.23], [-7.83, -3.03, 36.93], [-4.91, -2.92, 36.25], [-6.79, -5.95, 35.23], [-5.8, 0.27, 34.88], [-7.68, -2.77, 33.85], [-4.76, -2.66, 33.17], [-0.3, -0.1, 32.88], [-3.2, -0.17, 32.26], [-6.21, -4.84, 31.26], [-6.33, -1.01, 30.56], [-0.42, -0.41, 29.86], [-3.3, -0.41, 29.36], [-8.01, -3.13, 28.98], [-2.14, -2.57, 27.62], [-6.26, -5.23, 27.44]], "relaxed_positions_A": [[-6.94, 1.26, 6.81], [-4.5, -1.27, 6.8], [-0.32, -5.13, 7.81], [-4.46, -2.57, 7.6], [-8.28, 2.29, 8.5], [-3.19, -2.29, 8.51], [-1.94, -4.78, 9.31], [-1.25, -0.35, 9.31], [-1.59, -2.57, 10.12], [-3.19, -5.13, 10.15], [-3.39, -3.87, 11.0], [-8.06, 3.87, 11.0], [-2.65, -1.26, 11.71], [-0.53, -3.87, 11.71], [-4.46, -2.57, 12.57], [-0.32, -5.13, 12.57], [-4.09, -0.36, 13.42], [-7.36, 0.36, 13.42], [-0.36, -2.2, 14.15], [-2.82, -2.93, 14.15], [-3.18, -5.13, 15.0], [-1.59, -2.57, 15.0], [-1.81, -1.3, 15.85], [-1.37, -3.83, 15.85], [-6.78, 1.3, 16.58], [-4.68, -1.3, 16.58], [-0.32, -5.13, 17.43], [-4.46, -2.57, 17.43], [-8.23, 2.2, 18.28], [-3.23, -2.2, 18.28], [-1.96, -4.77, 19.01], [-1.23, -0.36, 19.01], [-1.59, -2.57, 19.86], [-3.18, -5.13, 19.86], [-3.4, -3.86, 20.71], [-8.05, 3.86, 20.7], [-2.62, -1.24, 21.48], [-0.56, -3.89, 21.47], [-4.44, -2.57, 22.31], [-0.34, -5.14, 22.35], [-4.07, -0.38, 23.21], [-7.36, 0.37, 23.18], [-0.33, -2.2, 23.84], [-2.83, -2.93, 23.92], [-3.25, -5.14, 24.9], [-1.55, -2.58, 24.72], [-1.71, -1.31, 25.59], [-1.36, -3.81, 25.6], [-1.86, -9.01, 6.81], [-7.04, 3.86, 6.8], [-2.87, -0.0, 7.81], [-7.0, 2.56, 7.6], [-3.19, -7.98, 8.5], [-5.73, 2.85, 8.51], [-4.49, 0.35, 9.31], [-4.43, -5.48, 9.31], [-4.78, -7.7, 10.12], [-5.73, 0.0, 10.15], [-5.93, 1.27, 11.0], [-2.98, -6.4, 11.0], [-5.84, -6.4, 11.71], [-3.07, 1.26, 11.71], [-7.0, 2.57, 12.57], [-2.86, 0.0, 12.57], [-7.28, -5.49, 13.42], [-1.64, 0.36, 13.42], [-3.55, -7.34, 14.15], [-5.36, 2.2, 14.15], [-5.73, 0.0, 15.0], [-4.13, 2.57, 15.0], [-5.0, -6.44, 15.85], [-3.91, 1.3, 15.85], [-1.69, -8.96, 16.58], [-7.22, 3.83, 16.58], [-2.86, 0.0, 17.43], [-7.0, 2.57, 17.43], [-3.14, -8.06, 18.28], [-5.77, 2.93, 18.28], [-4.5, 0.36, 19.01], [-4.41, -5.49, 19.01], [-4.13, 2.57, 19.86], [-5.73, 0.0, 19.86], [-5.95, 1.27, 20.71], [-2.96, -6.39, 20.72], [-5.81, -6.39, 21.43], [-3.1, 1.28, 21.5], [-7.0, 2.55, 22.25], [-2.85, 0.01, 22.34], [-7.28, -5.51, 23.11], [-1.62, 0.39, 23.2], [-3.54, -7.32, 24.01], [-5.38, 2.12, 23.77], [-5.71, 0.02, 24.73], [-4.25, 2.62, 24.72], [-5.29, -6.34, 25.39], [-4.08, 1.41, 25.65], [-4.4, -3.87, 6.81], [-1.96, -6.4, 6.8], [-6.05, -5.13, 7.81], [-1.91, -7.7, 7.6], [-5.73, -2.85, 8.5], [-0.64, -7.42, 8.51], [-7.67, -4.78, 9.31], [-6.97, -0.35, 9.31], [-7.32, -2.57, 10.12], [-0.64, -10.26, 10.15], [-0.85, -9.0, 11.0], [-5.52, -1.27, 11.0], [-8.38, -1.26, 11.71], [-6.26, -3.87, 11.71], [-1.91, -7.7, 12.57], [-6.05, -5.13, 12.57], [-1.55, -5.49, 13.42], [-4.82, -4.77, 13.42], [-6.09, -2.2, 14.15], [-8.55, -2.93, 14.15], [0.0, 0.0, 15.0], [-7.32, -2.57, 15.0], [-7.54, -1.3, 15.85], [-7.1, -3.83, 15.85], [-4.24, -3.83, 16.58], [-2.13, -6.44, 16.58], [-6.05, -5.13, 17.43], [-1.91, -7.7, 17.43], [-5.68, -2.93, 18.28], [-0.69, -7.34, 18.28], [-7.68, -4.77, 19.01], [-6.95, -0.36, 19.01], [-7.32, -2.57, 19.86], [0.0, 0.0, 19.86], [-0.87, -9.01, 20.73], [-5.5, -1.26, 20.73], [-8.38, -1.27, 21.5], [-6.26, -3.86, 21.44], [-1.93, -7.66, 22.35], [-6.03, -5.13, 22.29], [-1.56, -5.49, 23.21], [-4.8, -4.75, 23.14], [-6.06, -2.15, 23.86], [-8.57, -2.9, 23.97], [-8.85, -5.14, 24.67], [-7.26, -2.57, 24.76], [-7.42, -1.31, 25.64], [-6.98, -3.9, 25.45], [-1.8, -2.45, 50.74], [-3.77, -5.63, 50.11], [-0.69, -5.29, 49.49], [-4.54, 2.36, 48.9], [-7.41, 2.35, 48.33], [-2.09, -7.53, 47.37], [-2.44, -3.48, 46.99], [-4.7, 2.11, 45.91], [-7.62, 2.01, 45.28], [-3.81, -5.69, 44.99], [-0.89, -5.58, 44.3], [-2.77, -8.62, 43.28], [-1.78, -2.4, 42.93], [-3.66, -5.44, 41.91], [-0.74, -5.33, 41.22], [-4.55, 2.37, 40.94], [-7.48, 2.26, 40.25], [-2.1, -7.53, 39.23], [-2.45, -3.49, 38.88], [-4.7, 2.12, 37.85], [-7.62, 2.01, 37.17], [-3.81, -5.69, 36.88], [-0.89, -5.58, 36.2], [-2.77, -8.62, 35.17], [-1.78, -2.4, 34.82], [-3.66, -5.44, 33.8], [-0.74, -5.33, 33.11], [-4.55, 2.37, 32.83], [-7.48, 2.16, 32.08], [-2.07, -7.53, 31.07], [-2.52, -3.61, 30.76], [-4.83, 2.0, 29.67], [-7.66, 2.04, 28.99], [-3.25, -5.51, 28.04], [-8.57, -0.52, 27.55], [-2.85, -8.67, 27.35], [-5.94, 0.12, 50.74], [-7.91, -3.06, 50.11], [-4.83, -2.72, 49.49], [-0.41, -0.21, 48.9], [-3.28, -0.21, 48.33], [-6.22, -4.97, 47.37], [-6.58, -0.92, 46.99], [-0.57, -0.46, 45.91], [-3.49, -0.56, 45.28], [-7.94, -3.13, 44.99], [-5.02, -3.02, 44.3], [-6.91, -6.05, 43.28], [-5.91, 0.17, 42.93], [-7.8, -2.87, 41.91], [-4.87, -2.76, 41.22], [-0.42, -0.2, 40.94], [-3.34, -0.31, 40.25], [-6.23, -4.97, 39.23], [-6.59, -0.92, 38.88], [-0.57, -0.45, 37.85], [-3.49, -0.56, 37.17], [-7.94, -3.13, 36.88], [-5.02, -3.02, 36.2], [-6.91, -6.05, 35.17], [-5.91, 0.17, 34.82], [-7.8, -2.87, 33.8], [-4.87, -2.76, 33.11], [-0.42, -0.2, 32.83], [-3.34, -0.3, 32.17], [-6.37, -4.99, 31.29], [-6.42, -1.18, 30.44], [-0.54, -0.51, 29.79], [-3.45, -0.54, 29.25], [-8.2, -3.21, 28.86], [-2.18, -2.61, 27.57], [-6.27, -5.19, 27.42]], "largest_force_eV_per_A": 0.039}, "notes_on_the_results": {"warnings": ["The joined cell has rearranged, moving an atom of Ca in SrCaSi by 2.9 Å, and another search could end elsewhere."]}, "run_times": ["structure search with the learned potential PET-MAD and D3 (216 atoms): 727 s on 16 vCPUs (AMD EPYC).", "r²SCAN+rVV10 potentials and edges of a bulk crystal in our DFT code, 2 runs (12 atoms): 5 to 6 s each on 16 vCPUs (AMD EPYC).", "HSE06 band edges of a bulk crystal in our DFT code (12 atoms): 36 s on 16 vCPUs (AMD EPYC).", "HSE06 band edges of a bulk crystal in our DFT code (12 atoms): 9 s on 16 vCPUs (AMD EPYC).", "r²SCAN+rVV10 relaxation of a slab in our DFT code, 3 runs (72 to 216 atoms): 101 to 1,148 s each on 16 vCPUs (Intel Xeon).", "r²SCAN+rVV10 single point of a slab in our DFT code (216 atoms): 302 s on 60 vCPUs (Intel Xeon).", "r²SCAN+rVV10 single point of a slab in our DFT code, 2 runs (72 to 144 atoms): 104 to 166 s each on 16 vCPUs (Intel Xeon)."]}